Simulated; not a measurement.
{"material": "P4₃2₁2 SiO₂(001) on Pmc2₁ AlGaN₂(100) [wurtzite (11-20)]", "family": "junctions of semiconductors and insulators", "design": {"substrate": "AlGaN2", "film": "SiO2 P4_32_12", "fit": 1}, "method": "One abrupt interface between two stoichiometric slabs in vacuum, at 0 K, with the film strained to the substrate. Indices are on the axes of each space group's standard setting. Each crystal was relaxed beforehand in r²SCAN+rVV10 in VASP. The learned potential PET-MAD ranked its faces and endings, and with D3 chose the arrangement, and but for magnetic metals and some other magnets set the film's thinning and inner displacements and each slab's far face, which DFT holds as they are. r²SCAN+rVV10 in our DFT code (PAW, 480 eV, dipole correction) relaxed up to 6 Å on each side of the interface, and the same atoms of each slab alone, for up to three pairs of endings. The values are those of the pair with the highest work of separation less the cost of its two cuts, which is the potential's less what the bare slabs gain in DFT. That pair's bare film is then compared, by its shape, with a table, made once beforehand, of the substrates that this library's calculations relaxed for the same cut of its face. Here the most like of them lies clearly above the lowest in a cell that tiles this one, of those with no more paired anions. So the film is also started from that lowest slab, strained to fit, and relaxed and run in the same way as the search's. It ends 0.35 J/m² lower, so the work of separation, the film's bare levels and the dipole are that film's. The field that carries the film's band edges to the interface in the joined cell is still fitted with the search's own film. Band edges are those of the unstrained bulk crystals in HSE06, plus any spin–orbit shift, lined up by the atoms' potentials in each slab's middle, and followed to the interface along any field there. The spin–orbit shifts of AlGaN₂ are from r²SCAN in VASP.", "check_against_measurements": {"summary": "The valence offsets were compared with published measurements on 103 pairs, whatever face was measured, and the conduction offsets on 40, many of them derived from measured gaps. They were 0.91 and 0.93 eV off (root mean square). Half of the valence offsets were within 0.38 eV, but 19 missed by over 1 eV, and the worst by 3.9 eV. Sorted afterwards, those with a face that is said to be made neutral by a partly filled plane, or with a warning of a field, did no better than predicting no change, and those with a gap of over 6 eV were about 1.2 eV off. The work and the dipole are unchecked. About a fifth of the library was added after this comparison: most of its magnets, ordered alloys and semimetals, every crystal of over 24 atoms, and those with Pr, Nd or a noble gas.", "properties": {"valence offset": {"bar": "missed, with a mean error in a change of 0.92 eV, against a bar of 0.35 and 1.76 for predicting no change", "least_change_taken_as_resolved": "0.95 eV"}, "conduction offset": {"bar": "missed, with a mean error in a change of 0.70 eV, against a bar of 0.35 and 1.42 for predicting no change", "least_change_taken_as_resolved": "0.95 eV"}}}, "warnings": ["Under this face, AlGaN₂'s ordered cell has planes with unlike shares of Ga and Al, where a random alloy's are alike. So its bare levels and the values belong to this ordering and ending, and needn't be the alloy's.", "AlGaN₂ is a small ordered cell, which stands for a crystal whose mixed atoms are usually disordered. Its gap and band edges may differ from a random one's by a few tenths of an eV.", "Only those faces of SiO₂ that have small cells were tried, so it may have one of lower energy.", "This form of SiO₂ is keatite, and not cristobalite.", "Nothing tests how far the two crystals would react in time, or whether this interface could be grown. Other faces, endings or oxygen contents can give very different values."], "caution": "Some of these results are doubtful; see the notes after them.", "substrate": {"formula": "AlGaN2", "space_group": "Pmc2_1", "lattice_lengths_A": [3.141, 5.435, 5.088], "face": "(100)", "cells_in_the_ending": 1, "outer_planes_before_relaxing": "Al₂N₂, Ga₂N₂ at 1.6 Å", "on_the_relaxed_bare_face": "each element's outermost atom lies at a depth of 0.0 Å for N, 0.2 Å for Al and 1.5 Å for Ga", "hse06_gap_eV": 4.39, "r2scan_rvv10_gap_without_spin_orbit_coupling_eV": 3.55, "spin_orbit_coupling_included": true, "bare_ionisation_energy_eV": 6.69, "bare_electron_affinity_eV": 2.3}, "film": {"formula": "SiO2", "space_group": "P4_32_12", "lattice_lengths_A": [7.518, 7.518, 8.595], "face": "(001)", "cells_in_the_ending": 1, "outer_planes_before_relaxing": "O, O at 0.5 Å, O at 0.9 Å, Si₃ at 1.3 Å (the cut goes through a plane of O₂, and leaves it partly filled, with O)", "on_the_relaxed_bare_face": "each element's outermost atom lies at a depth of 0.0 Å for O and 1.0 Å for Si", "note": "The lattice lengths are the unstrained crystal's, and the bare levels the strained film's.", "hse06_gap_eV": 7.59, "r2scan_rvv10_gap_without_spin_orbit_coupling_eV": 6.26, "spin_orbit_coupling_included": false, "bare_ionisation_energy_eV": 10.33, "bare_electron_affinity_eV": 2.74}, "fit": "1 cell of SiO₂(001) on 2 of AlGaN₂(100), with [100] along [01-1], in 55.3 Å² and 177 atoms; the film is strained by +2.2% and −4.3% in the plane and +1.1% along its normal", "values": {"valence_offset_eV": -1.23, "conduction_offset_eV": 1.98, "work_of_separation_J_per_m2": 2.58, "shortest_distance_across_A": 1.72, "interface_dipole_eV": 2.42, "alignment": "straddling (type I), with the lower conduction edge in AlGaN₂ and the higher valence edge in AlGaN₂"}, "standard_errors": {}, "definitions": {"valence_offset_eV": "The film's valence edge less the substrate's.", "conduction_offset_eV": "The film's conduction edge less the substrate's.", "work_of_separation_J_per_m2": "The energy to part the interface into two relaxed slabs, with the film still strained.", "shortest_distance_across_A": "The shortest distance between an atom of the substrate and one of the film.", "interface_dipole_eV": "How far joining raises the film's levels against the substrate's, from where a common vacuum level puts them."}, "search": ["the learned potential PET-MAD, with D3's dispersion, relaxed 64 placings of 4 pairs of endings, and has a work of separation of 2.89 J/m² for this one, against its own bare slabs", "AlGaN₂ ends, before relaxing and in one cell of its face, in Al₂N₂, Ga₂N₂ at 1.6 Å", "SiO₂ ends, before relaxing and in one cell of its face, in O, O at 0.5 Å, O at 0.9 Å, Si₃ at 1.3 Å (the cut goes through a plane of O₂, and leaves it partly filled, with O)", "AlGaN₂'s indices are on its ordered cell's axes, and its (100) is the (11-20) face of its parent wurtzite", "SiO₂ is chiral, and the search may have laid it in either hand"], "other_endings": ["with SiO₂ ending in O, O at 0.5 Å, O at 0.8 Å, Si₃ at 1.3 Å (the cut goes through a plane of O₂, and leaves it partly filled, with O), the search's own cells rank 0.25 J/m² behind in the same DFT, and that pair was taken no further", "with AlGaN₂ ending in Ga₂N₂, Al₂N₂ at 1.6 Å and SiO₂ ending in O, O at 0.5 Å, O at 0.8 Å, Si₃ at 1.3 Å (the cut goes through a plane of O₂, and leaves it partly filled, with O), the search's own cells rank 0.70 J/m² behind in the same DFT, and that pair was taken no further"], "bonding": "shortest distance across 1.72 Å (O–Al, the film's atom first); contacts within 1.17 times their covalent radii and 0.7 Å of both atoms' shortest: O–Al 7.2 per nm² at 1.72–2.01 Å, Si–N 5.4 per nm² at 1.73–1.97 Å", "structure": {"cell_A": [[5.088, 5.435, 0.0], [-5.088, 5.435, 0.0], [0.0, 0.0, 51.2]], "symbols": "Ga Ga N N Al Al N N Ga Ga N N Al Al N N Ga Ga N N Al Al N N Ga Ga N N Al Al N N Ga Ga N N Al Al N N Ga Ga N N Al Al N N Ga Ga N N Al Al N N Ga Ga N N Al Al N N Ga Ga N N Al Al N N Ga Ga N N Al Al N N Ga Ga N N Al Al N N Ga Ga N N Al Al N N O O O Si Si Si O O O O O O Si Si Si O O O O O O Si Si Si O O O O O O Si Si Si O O O O O O Si Si Si O O O O O O Si Si Si O O O O O O Si Si Si O O O O O O Si Si Si O O O O O O Si Si Si O O O", "substrate_atoms": 96, "positions_from_the_learned_potential_A": [[-0.12, 10.13, 7.02], [-2.66, 6.17, 7.02], [3.16, 4.48, 6.84], [0.62, 0.95, 6.84], [2.54, 3.6, 8.35], [0.0, 7.27, 8.35], [0.66, 3.59, 8.37], [-1.88, 7.28, 8.37], [-0.0, 9.96, 9.97], [-2.55, 6.34, 9.97], [3.12, 4.48, 9.95], [0.58, 0.95, 9.95], [2.54, 3.62, 11.52], [-0.0, 7.25, 11.52], [0.65, 3.58, 11.52], [-1.89, 7.29, 11.52], [-0.0, 9.95, 13.09], [-2.55, 6.35, 13.09], [3.12, 4.49, 13.09], [0.58, 0.94, 13.09], [2.54, 3.62, 14.66], [-0.0, 7.25, 14.66], [0.66, 3.58, 14.66], [-1.89, 7.29, 14.66], [-0.0, 9.95, 16.23], [-2.55, 6.35, 16.23], [3.12, 4.49, 16.23], [0.58, 0.94, 16.23], [2.54, 3.62, 17.8], [-0.0, 7.25, 17.8], [0.66, 3.58, 17.8], [-1.89, 7.29, 17.8], [0.0, 9.96, 19.37], [-2.54, 6.35, 19.37], [3.13, 4.5, 19.37], [0.58, 0.94, 19.36], [2.55, 3.6, 20.93], [0.0, 7.25, 20.96], [0.65, 3.59, 20.94], [-1.88, 7.28, 20.92], [-0.02, 10.0, 22.49], [-2.53, 6.36, 22.53], [3.13, 4.48, 22.5], [0.6, 0.97, 22.46], [2.67, 3.49, 24.04], [-0.08, 7.28, 24.09], [0.66, 3.61, 24.13], [-1.87, 7.22, 24.05], [-0.12, 4.7, 7.02], [2.42, 6.17, 7.02], [-1.93, 4.48, 6.84], [0.62, 6.38, 6.84], [-2.54, 3.6, 8.35], [0.0, 1.84, 8.35], [0.66, 9.02, 8.37], [3.2, 7.28, 8.37], [-0.0, 4.53, 9.97], [2.54, 6.34, 9.97], [-1.97, 4.48, 9.95], [0.58, 6.39, 9.95], [-2.55, 3.62, 11.52], [-0.0, 1.82, 11.52], [0.65, 9.02, 11.52], [3.19, 7.29, 11.52], [-0.0, 4.52, 13.09], [2.54, 6.35, 13.09], [-1.96, 4.49, 13.09], [0.58, 6.38, 13.09], [-2.54, 3.62, 14.66], [-0.0, 1.82, 14.66], [0.66, 9.02, 14.66], [3.2, 7.29, 14.66], [-0.0, 4.52, 16.23], [2.54, 6.35, 16.23], [-1.96, 4.49, 16.23], [0.58, 6.38, 16.23], [-2.54, 3.62, 17.8], [-0.0, 1.82, 17.8], [0.66, 9.02, 17.8], [3.2, 7.29, 17.8], [0.01, 4.53, 19.37], [2.54, 6.35, 19.37], [-1.95, 4.49, 19.36], [0.59, 6.38, 19.38], [-2.55, 3.62, 20.91], [0.0, 1.83, 20.92], [0.66, 9.02, 20.94], [3.19, 7.28, 20.96], [0.02, 4.52, 22.52], [2.54, 6.3, 22.52], [-1.93, 4.5, 22.48], [0.6, 6.37, 22.55], [-2.64, 3.57, 23.86], [0.07, 1.73, 24.09], [0.6, 9.03, 24.01], [3.23, 7.28, 24.09], [-1.51, 3.96, 42.91], [-3.67, 4.67, 44.36], [1.27, 4.99, 43.65], [-0.0, 4.42, 42.65], [2.05, 6.16, 42.85], [-3.23, 3.94, 43.09], [1.71, 7.67, 43.02], [-0.08, 5.88, 41.92], [0.82, 3.35, 41.79], [3.42, 5.78, 42.13], [0.81, 9.88, 41.78], [-2.28, 7.16, 41.05], [-1.04, 6.24, 40.65], [1.4, 2.41, 40.61], [4.73, 5.34, 41.12], [0.29, 1.24, 40.46], [-1.5, 4.84, 40.0], [0.04, 7.0, 39.78], [1.73, 3.34, 39.3], [3.91, 4.66, 39.87], [2.07, 8.32, 39.17], [-2.05, 4.08, 38.69], [1.15, 7.11, 38.65], [2.8, 4.45, 38.7], [2.0, 5.81, 38.22], [-0.87, 3.39, 37.88], [-2.8, 5.18, 37.79], [0.25, 7.47, 37.41], [3.54, 3.94, 37.34], [0.73, 1.6, 36.94], [-0.3, 2.75, 36.52], [-3.13, 6.09, 36.51], [-0.88, 8.18, 36.5], [-1.92, 7.04, 36.08], [0.37, 3.94, 35.69], [-1.45, 2.04, 35.64], [-3.45, 5.16, 35.24], [-0.29, 8.81, 35.15], [1.93, 5.79, 34.78], [0.91, 4.63, 34.35], [2.8, 7.06, 34.34], [0.91, 9.48, 34.33], [1.92, 8.33, 33.88], [-0.3, 5.31, 33.53], [1.62, 3.51, 33.45], [3.68, 6.66, 33.06], [0.38, 10.19, 32.99], [-1.9, 7.1, 32.58], [-0.86, 5.95, 32.18], [1.96, 2.6, 32.16], [-0.29, 0.51, 32.16], [0.75, 1.65, 31.73], [-1.54, 4.75, 31.34], [0.28, 6.64, 31.29], [2.27, 3.54, 30.9], [4.21, 5.31, 30.81], [1.99, 8.34, 30.44], [-2.27, 4.22, 30.02], [1.11, 7.07, 29.98], [3.0, 4.65, 29.98], [2.0, 5.82, 29.52], [-1.28, 3.72, 28.85], [-3.05, 5.56, 29.56], [0.19, 7.44, 28.72], [3.53, 3.95, 28.63], [0.57, 1.94, 28.35], [-0.58, 2.85, 27.72], [-3.39, 6.23, 28.12], [-0.96, 8.13, 27.81], [-2.09, 7.01, 27.52], [0.08, 4.0, 26.74], [-1.6, 1.76, 26.97], [-3.9, 4.98, 27.29], [-0.31, 8.63, 26.4], [1.01, 6.36, 25.5], [1.01, 4.57, 25.57], [2.53, 7.25, 25.67], [0.69, 9.83, 25.8], [-2.81, 3.51, 25.7], [2.61, 4.44, 25.56], [0.36, 0.46, 25.22]], "relaxed_positions_A": [[-0.12, 10.13, 7.02], [-2.66, 6.17, 7.02], [3.16, 4.48, 6.84], [0.62, 0.95, 6.84], [2.54, 3.6, 8.35], [0.0, 7.27, 8.35], [0.66, 3.59, 8.37], [-1.88, 7.28, 8.37], [-0.0, 9.96, 9.97], [-2.55, 6.34, 9.97], [3.12, 4.48, 9.95], [0.58, 0.95, 9.95], [2.54, 3.62, 11.52], [-0.0, 7.25, 11.52], [0.65, 3.58, 11.52], [-1.89, 7.29, 11.52], [-0.0, 9.95, 13.09], [-2.55, 6.35, 13.09], [3.12, 4.49, 13.09], [0.58, 0.94, 13.09], [2.54, 3.62, 14.66], [-0.0, 7.25, 14.66], [0.66, 3.58, 14.66], [-1.89, 7.29, 14.66], [-0.0, 9.95, 16.23], [-2.55, 6.35, 16.23], [3.12, 4.49, 16.23], [0.58, 0.94, 16.23], [2.54, 3.62, 17.8], [-0.0, 7.25, 17.8], [0.66, 3.58, 17.8], [-1.89, 7.29, 17.8], [-0.0, 9.95, 19.37], [-2.55, 6.35, 19.37], [3.13, 4.5, 19.37], [0.58, 0.94, 19.36], [2.55, 3.6, 20.93], [0.0, 7.25, 20.96], [0.66, 3.59, 20.95], [-1.88, 7.28, 20.92], [-0.02, 9.99, 22.5], [-2.53, 6.37, 22.54], [3.12, 4.48, 22.51], [0.59, 0.97, 22.46], [2.67, 3.49, 24.05], [-0.07, 7.28, 24.1], [0.66, 3.61, 24.15], [-1.87, 7.22, 24.06], [-0.12, 4.7, 7.02], [2.42, 6.17, 7.02], [-1.93, 4.48, 6.84], [0.62, 6.38, 6.84], [-2.54, 3.6, 8.35], [0.0, 1.84, 8.35], [0.66, 9.02, 8.37], [3.2, 7.28, 8.37], [-0.0, 4.53, 9.97], [2.54, 6.34, 9.97], [-1.97, 4.48, 9.95], [0.58, 6.39, 9.95], [-2.55, 3.62, 11.52], [-0.0, 1.82, 11.52], [0.65, 9.02, 11.52], [3.19, 7.29, 11.52], [-0.0, 4.52, 13.09], [2.54, 6.35, 13.09], [-1.96, 4.49, 13.09], [0.58, 6.38, 13.09], [-2.54, 3.62, 14.66], [-0.0, 1.82, 14.66], [0.66, 9.02, 14.66], [3.2, 7.29, 14.66], [-0.0, 4.52, 16.23], [2.54, 6.35, 16.23], [-1.96, 4.49, 16.23], [0.58, 6.38, 16.23], [-2.54, 3.62, 17.8], [-0.0, 1.82, 17.8], [0.66, 9.02, 17.8], [3.2, 7.29, 17.8], [0.0, 4.53, 19.37], [2.54, 6.35, 19.38], [-1.95, 4.49, 19.36], [0.59, 6.38, 19.38], [-2.55, 3.62, 20.91], [-0.0, 1.83, 20.92], [0.66, 9.03, 20.94], [3.19, 7.28, 20.96], [0.02, 4.52, 22.53], [2.54, 6.3, 22.52], [-1.93, 4.5, 22.48], [0.6, 6.37, 22.55], [-2.64, 3.57, 23.88], [0.06, 1.72, 24.1], [0.6, 9.02, 24.02], [3.23, 7.27, 24.1], [-1.51, 3.95, 42.92], [-3.66, 4.67, 44.37], [1.27, 4.98, 43.66], [0.0, 4.41, 42.66], [2.05, 6.15, 42.86], [-3.23, 3.93, 43.1], [1.71, 7.66, 43.03], [-0.07, 5.87, 41.93], [0.83, 3.34, 41.8], [3.43, 5.77, 42.14], [0.82, 9.87, 41.79], [-2.28, 7.16, 41.06], [-1.03, 6.23, 40.66], [1.41, 2.4, 40.62], [4.73, 5.33, 41.13], [0.29, 1.24, 40.47], [-1.49, 4.83, 40.01], [0.05, 6.99, 39.79], [1.74, 3.33, 39.31], [3.91, 4.65, 39.88], [2.07, 8.31, 39.18], [-2.05, 4.07, 38.7], [1.16, 7.1, 38.66], [2.8, 4.44, 38.71], [2.01, 5.8, 38.23], [-0.86, 3.38, 37.89], [-2.79, 5.17, 37.8], [0.25, 7.46, 37.42], [3.54, 3.93, 37.35], [0.74, 1.59, 36.95], [-0.3, 2.74, 36.53], [-3.13, 6.08, 36.52], [-0.87, 8.17, 36.51], [-1.91, 7.03, 36.09], [0.37, 3.94, 35.7], [-1.44, 2.04, 35.65], [-3.44, 5.15, 35.25], [-0.28, 8.8, 35.16], [1.93, 5.78, 34.79], [0.91, 4.63, 34.36], [2.8, 7.05, 34.35], [0.92, 9.48, 34.34], [1.93, 8.32, 33.89], [-0.3, 5.3, 33.54], [1.63, 3.5, 33.46], [3.68, 6.65, 33.07], [0.39, 10.18, 33.0], [-1.89, 7.09, 32.59], [-0.86, 5.94, 32.19], [1.96, 2.6, 32.17], [-0.29, 0.5, 32.17], [0.75, 1.64, 31.74], [-1.53, 4.74, 31.35], [0.29, 6.63, 31.3], [2.28, 3.53, 30.9], [4.21, 5.31, 30.82], [2.0, 8.33, 30.45], [-2.27, 4.22, 30.04], [1.11, 7.06, 30.0], [3.01, 4.64, 29.99], [2.01, 5.81, 29.52], [-1.28, 3.73, 28.86], [-3.05, 5.56, 29.58], [0.2, 7.43, 28.72], [3.53, 3.94, 28.64], [0.58, 1.94, 28.37], [-0.57, 2.85, 27.74], [-3.39, 6.22, 28.14], [-0.95, 8.12, 27.82], [-2.08, 7.0, 27.53], [0.09, 3.99, 26.75], [-1.6, 1.76, 26.99], [-3.9, 4.97, 27.3], [-0.3, 8.62, 26.42], [1.03, 6.36, 25.51], [1.02, 4.57, 25.58], [2.54, 7.25, 25.69], [0.69, 9.82, 25.82], [-2.81, 3.51, 25.71], [2.62, 4.44, 25.57], [0.36, 0.45, 25.22]], "largest_force_eV_per_A": 0.039}, "notes_on_the_results": {"warnings": ["Alone, the slab of SiO₂ has states deep in its gap, as a face that isn't fully reconstructed does. Its bare levels, the dipole and the work may therefore be far from a real surface's, and so may the line-up where the crystals hardly bond.", "The joined cell has rearranged, moving an atom of O in SiO₂ by 1.6 Å, and another search could end elsewhere.", "Alone, the slab of SiO₂ has rearranged, moving an atom of O by 2.4 Å. Its bare levels are that slab's, and the work is measured against it.", "The joined cell is the search's own, and wasn't started again from the lower bare film, so it may not be the lowest. A lower one would have a higher work, and could have another line-up and dipole.", "The comparison with measurements had each search's own bare slabs and joined cell, so it doesn't test a work that is found this way."]}, "run_times": ["structure search with the learned potential PET-MAD and D3 (177 atoms): 913 s on 16 vCPUs (AMD EPYC).", "r²SCAN+rVV10 potentials and edges of a bulk crystal in our DFT code, 2 runs (8 to 36 atoms): 5 to 17 s each on 16 vCPUs (AMD EPYC, Intel Xeon).", "HSE06 band edges of a bulk crystal in our DFT code (8 atoms): 7 s on 16 vCPUs (AMD EPYC).", "HSE06 band edges of a bulk crystal in our DFT code (36 atoms): 9 s on 60 vCPUs (AMD EPYC).", "r²SCAN+rVV10 relaxation of a slab in our DFT code, 7 runs (81 to 177 atoms): 44 to 195 s each on 16 vCPUs (AMD EPYC, Intel Xeon).", "r²SCAN+rVV10 single point of a slab in our DFT code, 7 runs (81 to 177 atoms): 34 to 242 s each on 16 vCPUs (AMD EPYC, Intel Xeon).", "r²SCAN+rVV10 relaxation of the film that starts from the table's slab in our DFT code (81 atoms): 87 s on 16 vCPUs (Intel Xeon).", "r²SCAN+rVV10 single point of the film that starts from the table's slab in our DFT code (81 atoms): 122 s on 16 vCPUs (Intel Xeon).", "HSE06 band edges of AlGaN₂, at listed points and over the zone, in our DFT code (8 atoms): 20 s on 16 vCPUs (Intel Xeon).", "HSE06 band edges of SiO₂, at listed points and over the zone, in our DFT code (36 atoms): 16 s on 16 vCPUs (AMD EPYC)."]}